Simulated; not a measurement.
{"material": "Fm-3m ZrO₂(111) on C2/m As₂Te₃(001)", "family": "junctions of semiconductors and insulators", "design": {"substrate": "As2Te3", "film": "ZrO2 Fm-3m", "fit": 1}, "method": "One abrupt interface between two stoichiometric slabs in vacuum, at 0 K, with the film strained to the substrate. Indices are on the axes of each space group's standard setting. Each crystal was relaxed beforehand in r²SCAN+rVV10 in VASP. The learned potential PET-MAD ranked its faces and endings, and with D3 chose the arrangement, and but for magnetic metals and some other magnets set the film's thinning and inner displacements and each slab's far face, which DFT holds as they are. r²SCAN+rVV10 in our DFT code (PAW, 480 eV, dipole correction) relaxed up to 6 Å on each side of the interface, and the same atoms of each slab alone, for up to three pairs of endings. The values are those of the pair with the highest work of separation less the cost of its two cuts, which is the potential's less what the bare slabs gain in DFT. Band edges are those of the unstrained bulk crystals in HSE06, plus any spin–orbit shift from r²SCAN in VASP, lined up by the atoms' potentials in each slab's middle, and followed to the interface along any field there.", "check_against_measurements": {"summary": "The valence offsets were compared with published measurements on 103 pairs, whatever face was measured, and the conduction offsets on 40, many of them derived from measured gaps. They were 0.91 and 0.93 eV off (root mean square). Half of the valence offsets were within 0.38 eV, but 19 missed by over 1 eV, and the worst by 3.9 eV. Sorted afterwards, those with a face that is said to be made neutral by a partly filled plane, or with a warning of a field, did no better than predicting no change, and those with a gap of over 6 eV were about 1.2 eV off. The work and the dipole are unchecked. About a fifth of the library was added after this comparison: most of its magnets, ordered alloys and semimetals, every crystal of over 24 atoms, and those with Pr, Nd or a noble gas.", "properties": {"valence offset": {"bar": "missed, with a mean error in a change of 0.92 eV, against a bar of 0.35 and 1.76 for predicting no change", "least_change_taken_as_resolved": "0.95 eV"}, "conduction offset": {"bar": "missed, with a mean error in a change of 0.70 eV, against a bar of 0.35 and 1.42 for predicting no change", "least_change_taken_as_resolved": "0.95 eV"}}}, "known_limit": "Our DFT code often warns that a k-mesh, which is shifted off Γ, lacks the crystal's symmetry. For 107 bulk crystals with that warning, the HSE06 gaps were within 0.1 eV of VASP's. Its effect on the slabs is untested.", "warnings": ["Spin–orbit coupling may close or invert As₂Te₃'s gap, which these edges don't allow for, so they may be out by a few tenths of an eV.", "Nothing tests how far the two crystals would react in time, or whether this interface could be grown. Other faces, endings or oxygen contents can give very different values."], "substrate": {"formula": "As2Te3", "space_group": "C2/m", "lattice_lengths_A": [14.653, 4.022, 10.022], "face": "(001)", "cells_in_the_ending": 1, "outer_planes_before_relaxing": "As, Te at 1.0 Å, Te at 1.5 Å, As at 3.0 Å", "on_the_relaxed_bare_face": "each element's outermost atom lies at a depth of 0.0 Å for As and 0.8 Å for Te", "hse06_gap_eV": 0.67, "r2scan_rvv10_gap_without_spin_orbit_coupling_eV": 0.57, "spin_orbit_coupling_included": true, "bare_ionisation_energy_eV": 4.89, "bare_electron_affinity_eV": 4.23}, "film": {"formula": "ZrO2", "space_group": "Fm-3m", "lattice_lengths_A": [5.081, 5.081, 5.081], "face": "(111)", "cells_in_the_ending": 1, "outer_planes_before_relaxing": "O, Zr at 0.7 Å, O at 1.5 Å, O at 2.9 Å", "on_the_relaxed_bare_face": "each element's outermost atom lies at a depth of 0.0 Å for O and 0.8 Å for Zr", "note": "The lattice lengths are the unstrained crystal's, and the bare levels the strained film's.", "hse06_gap_eV": 5.0, "r2scan_rvv10_gap_without_spin_orbit_coupling_eV": 3.89, "spin_orbit_coupling_included": true, "bare_ionisation_energy_eV": 7.92, "bare_electron_affinity_eV": 2.93}, "fit": "8 cells of ZrO₂(111) on 3 of As₂Te₃(001), with [21-3] along [1-30], in 88.4 Å² and 258 atoms; the film is strained by +2.0% and −3.1% in the plane and +0.8% along its normal", "values": {"valence_offset_eV": -2.89, "conduction_offset_eV": 1.44, "work_of_separation_J_per_m2": 0.3, "shortest_distance_across_A": 2.74, "interface_dipole_eV": 0.13, "alignment": "straddling (type I), with the lower conduction edge in As₂Te₃ and the higher valence edge in As₂Te₃"}, "standard_errors": {}, "definitions": {"valence_offset_eV": "The film's valence edge less the substrate's.", "conduction_offset_eV": "The film's conduction edge less the substrate's.", "work_of_separation_J_per_m2": "The energy to part the interface into two relaxed slabs, with the film still strained.", "shortest_distance_across_A": "The shortest distance between an atom of the substrate and one of the film.", "interface_dipole_eV": "How far joining raises the film's levels against the substrate's, from where a common vacuum level puts them."}, "search": ["the learned potential PET-MAD, with D3's dispersion, relaxed 32 placings, and has a work of separation of 0.44 J/m² for this one", "As₂Te₃ ends, before relaxing and in one cell of its face, in As, Te at 1.0 Å, Te at 1.5 Å, As at 3.0 Å", "ZrO₂ ends, before relaxing and in one cell of its face, in O, Zr at 0.7 Å, O at 1.5 Å, O at 2.9 Å"], "other_endings": [], "bonding": "shortest distance across 2.74 Å (O–As, the film's atom first); contacts within 1.17 times their covalent radii and 0.7 Å of both atoms' shortest: Zr–As 2.3 per nm² at 3.30–3.39 Å", "structure": {"cell_A": [[-6.032, -7.327, 0.0], [6.032, -7.327, 0.0], [0.0, 0.0, 64.0]], "symbols": "As Te Te As Te Te As Te Te As As Te Te As Te Te As Te Te As As Te Te As Te Te As Te Te As As Te Te As Te Te As Te Te As As Te Te As Te Te As Te Te As As Te Te As Te Te As Te Te As As Te Te As Te Te As Te Te As As Te Te As Te Te As Te Te As As Te Te As Te Te As Te Te As O Zr O O Zr O O Zr O O Zr O O Zr O O Zr O O Zr O O Zr O O Zr O O Zr O O Zr O O Zr O O Zr O O Zr O O Zr O O Zr O O Zr O O Zr O O Zr O O Zr O O Zr O O Zr O O Zr O O Zr O O Zr O O Zr O O Zr O O Zr O O Zr O O Zr O O Zr O O Zr O O Zr O O Zr O O Zr O O Zr O O Zr O O Zr O O Zr O O Zr O O Zr O O Zr O O Zr O O Zr O O Zr O O Zr O O Zr O O Zr O O Zr O O Zr O O Zr O O Zr O O Zr O O Zr O O Zr O O Zr O", "substrate_atoms": 90, "positions_from_the_learned_potential_A": [[0.01, -0.35, 6.96], [-2.01, -5.22, 7.81], [4.04, -8.75, 8.4], [-0.0, -6.03, 9.77], [0.0, -3.52, 10.87], [-2.01, -7.03, 11.53], [-2.01, -4.5, 12.62], [4.02, -9.21, 14.08], [0.0, -5.41, 14.55], [0.0, -2.97, 15.58], [-2.01, -6.78, 16.83], [-2.01, -4.35, 17.86], [4.02, -7.87, 18.33], [0.0, -5.25, 19.79], [0.0, -2.72, 20.88], [-2.01, -6.23, 21.53], [-2.01, -3.69, 22.61], [4.02, -8.4, 24.07], [0.0, -4.6, 24.54], [0.0, -2.16, 25.57], [-2.01, -5.97, 26.82], [-2.01, -3.54, 27.85], [0.0, -7.06, 28.32], [0.0, -4.44, 29.78], [0.03, -1.91, 30.87], [-1.99, -5.48, 31.47], [-1.96, -2.86, 32.63], [3.9, -7.56, 33.74], [-0.05, -3.73, 34.61], [0.19, -1.35, 35.75], [-2.0, -7.68, 6.96], [2.01, -5.22, 7.81], [-4.01, -8.75, 8.4], [4.02, -6.03, 9.77], [-2.01, -10.85, 10.87], [2.01, -7.03, 11.53], [2.01, -4.5, 12.62], [-4.02, -9.21, 14.08], [4.02, -5.41, 14.55], [-2.01, -10.3, 15.58], [2.01, -6.78, 16.83], [2.01, -4.35, 17.86], [-4.02, -7.87, 18.33], [4.02, -5.25, 19.79], [-2.01, -10.05, 20.88], [2.01, -6.23, 21.53], [2.01, -3.69, 22.61], [-4.02, -8.4, 24.07], [-2.01, -11.92, 24.54], [-2.01, -9.49, 25.57], [2.01, -5.97, 26.82], [2.01, -3.54, 27.85], [4.02, -7.06, 28.32], [-2.01, -11.77, 29.78], [-2.02, -9.27, 30.88], [1.94, -5.44, 31.47], [2.03, -2.96, 32.64], [-3.87, -7.64, 34.2], [-1.97, -11.29, 34.5], [-1.96, -8.91, 35.54], [2.03, -7.68, 6.96], [0.0, -12.55, 7.81], [0.01, -8.75, 8.4], [-4.03, -6.03, 9.77], [2.01, -10.85, 10.87], [-0.0, -14.36, 11.53], [-0.0, -11.83, 12.62], [-0.0, -9.21, 14.08], [-4.02, -5.41, 14.55], [2.01, -10.3, 15.58], [-0.0, -14.11, 16.83], [0.0, -11.68, 17.86], [0.0, -7.87, 18.33], [-4.02, -5.25, 19.79], [2.01, -10.05, 20.88], [0.0, -13.55, 21.53], [-0.0, -11.02, 22.61], [-0.0, -8.4, 24.07], [2.01, -11.92, 24.54], [2.01, -9.49, 25.57], [-0.0, -13.3, 26.82], [0.0, -10.87, 27.85], [-4.02, -7.06, 28.32], [2.01, -11.77, 29.78], [2.0, -9.26, 30.83], [0.03, -12.77, 31.52], [0.05, -10.3, 32.65], [0.02, -7.61, 34.33], [2.05, -11.15, 34.51], [2.24, -8.69, 35.37], [1.35, -3.38, 57.04], [2.43, -5.22, 56.22], [-2.66, -10.71, 55.47], [2.45, -5.21, 54.07], [-2.59, -10.71, 53.31], [1.43, -3.38, 52.57], [-2.52, -10.71, 51.1], [1.49, -3.38, 50.36], [2.48, -5.21, 49.61], [1.5, -3.38, 48.15], [2.49, -5.21, 47.4], [-2.55, -10.71, 46.65], [2.51, -5.21, 45.19], [-2.53, -10.71, 44.44], [1.47, -3.38, 43.7], [-2.5, -10.72, 42.23], [1.52, -3.38, 41.51], [2.53, -5.2, 40.69], [1.54, -3.29, 39.35], [2.56, -5.19, 38.57], [-2.41, -10.8, 37.84], [4.37, -8.88, 57.04], [-0.58, -3.39, 56.22], [0.36, -1.55, 55.47], [-0.57, -3.38, 54.07], [0.43, -1.55, 53.31], [4.45, -8.88, 52.57], [0.5, -1.55, 51.1], [4.5, -8.88, 50.36], [-0.54, -3.38, 49.61], [4.52, -8.88, 48.15], [-0.52, -3.38, 47.4], [0.47, -1.55, 46.65], [-0.51, -3.38, 45.19], [0.48, -1.55, 44.44], [4.49, -8.88, 43.7], [0.56, -1.56, 42.21], [4.57, -8.88, 41.52], [-0.55, -3.35, 40.74], [-1.22, -1.52, 39.04], [-0.46, -3.48, 38.59], [0.97, -1.98, 37.28], [-1.66, -8.88, 57.04], [-0.58, -10.71, 56.22], [0.36, -8.88, 55.47], [-0.57, -10.71, 54.07], [0.43, -8.88, 53.31], [-1.59, -8.88, 52.57], [0.5, -8.88, 51.1], [-1.53, -8.88, 50.36], [-0.54, -10.71, 49.61], [-1.52, -8.88, 48.15], [-0.52, -10.71, 47.4], [0.47, -8.88, 46.65], [-0.51, -10.71, 45.19], [0.48, -8.88, 44.44], [-1.54, -8.88, 43.7], [0.61, -8.88, 42.18], [-1.48, -8.87, 41.53], [-0.51, -10.66, 40.75], [-1.41, -8.86, 39.26], [-0.41, -10.67, 38.62], [0.6, -8.94, 37.76], [-4.68, -7.04, 57.04], [-3.6, -8.88, 56.22], [-2.66, -7.05, 55.47], [-3.58, -8.88, 54.07], [-2.59, -7.05, 53.31], [-4.6, -7.05, 52.57], [-2.52, -7.05, 51.1], [-4.55, -7.04, 50.36], [-3.56, -8.88, 49.61], [-4.53, -7.05, 48.15], [-3.54, -8.88, 47.4], [-2.55, -7.04, 46.65], [-3.53, -8.88, 45.19], [-2.53, -7.04, 44.44], [-4.56, -7.04, 43.7], [-2.5, -7.03, 42.25], [-4.5, -7.07, 41.49], [-3.44, -8.85, 40.74], [-4.58, -7.24, 39.2], [-3.39, -8.91, 38.59], [-2.43, -6.95, 37.8], [-1.66, -12.54, 57.04], [5.45, -7.05, 56.22], [0.36, -12.54, 55.47], [5.47, -7.05, 54.07], [0.43, -12.54, 53.31], [-1.59, -12.54, 52.57], [0.5, -12.54, 51.1], [-1.53, -12.54, 50.36], [5.49, -7.04, 49.61], [-1.52, -12.54, 48.15], [5.51, -7.04, 47.4], [0.47, -12.54, 46.65], [5.52, -7.05, 45.19], [0.48, -12.54, 44.44], [-1.54, -12.54, 43.7], [0.55, -12.52, 42.19], [-1.5, -12.53, 41.55], [5.51, -7.06, 40.78], [-1.36, -12.52, 39.39], [5.49, -6.86, 38.64], [0.61, -12.51, 37.76], [-1.66, -5.21, 57.04], [-0.58, -7.05, 56.22], [0.36, -5.22, 55.47], [-0.57, -7.05, 54.07], [0.43, -5.21, 53.31], [-1.59, -5.21, 52.57], [0.5, -5.21, 51.1], [-1.53, -5.21, 50.36], [-0.54, -7.04, 49.61], [-1.52, -5.21, 48.15], [-0.52, -7.04, 47.4], [0.47, -5.21, 46.65], [-0.51, -7.05, 45.19], [0.48, -5.21, 44.44], [-1.54, -5.21, 43.7], [0.53, -5.21, 42.18], [-1.51, -5.22, 41.52], [-0.51, -7.07, 40.75], [-1.34, -5.21, 39.34], [-0.43, -7.03, 38.63], [0.64, -5.24, 37.77], [1.35, -10.71, 57.04], [-3.6, -5.22, 56.22], [-2.66, -3.38, 55.47], [-3.58, -5.21, 54.07], [-2.59, -3.38, 53.31], [1.43, -10.71, 52.57], [-2.52, -3.38, 51.1], [1.49, -10.71, 50.36], [-3.56, -5.21, 49.61], [1.5, -10.71, 48.15], [-3.54, -5.21, 47.4], [-2.55, -3.38, 46.65], [-3.53, -5.21, 45.19], [-2.53, -3.38, 44.44], [1.47, -10.71, 43.7], [-2.52, -3.43, 42.22], [1.53, -10.71, 41.5], [-3.51, -5.33, 40.63], [1.6, -10.69, 39.36], [-3.47, -5.23, 38.53], [-2.46, -3.46, 37.78], [1.35, -7.04, 57.04], [2.43, -8.88, 56.22], [3.37, -7.05, 55.47], [2.45, -8.88, 54.07], [3.45, -7.05, 53.31], [1.43, -7.05, 52.57], [3.51, -7.05, 51.1], [1.49, -7.04, 50.36], [2.48, -8.88, 49.61], [1.5, -7.05, 48.15], [2.49, -8.88, 47.4], [3.48, -7.04, 46.65], [2.51, -8.88, 45.19], [3.5, -7.04, 44.44], [1.47, -7.04, 43.7], [3.52, -7.02, 42.24], [1.55, -7.04, 41.49], [2.68, -8.87, 40.66], [1.57, -7.1, 39.33], [2.59, -8.89, 38.54], [3.56, -6.91, 37.78]], "relaxed_positions_A": [[0.01, -0.35, 6.96], [-2.01, -5.22, 7.81], [4.04, -8.75, 8.4], [-0.0, -6.03, 9.77], [0.0, -3.52, 10.87], [-2.01, -7.03, 11.53], [-2.01, -4.5, 12.62], [4.02, -9.21, 14.08], [0.0, -5.41, 14.55], [0.0, -2.97, 15.58], [-2.01, -6.78, 16.83], [-2.01, -4.35, 17.86], [4.02, -7.87, 18.33], [0.0, -5.25, 19.79], [0.0, -2.72, 20.88], [-2.01, -6.23, 21.53], [-2.01, -3.69, 22.61], [4.02, -8.4, 24.07], [0.0, -4.6, 24.54], [0.0, -2.16, 25.57], [-2.01, -5.97, 26.82], [-2.01, -3.54, 27.85], [0.0, -7.06, 28.32], [0.0, -4.44, 29.78], [0.0, -1.93, 30.88], [-1.98, -5.45, 31.49], [-2.01, -2.95, 32.6], [3.96, -7.55, 33.64], [-0.05, -3.57, 34.71], [-0.1, -1.04, 35.28], [-2.0, -7.68, 6.96], [2.01, -5.22, 7.81], [-4.01, -8.75, 8.4], [4.02, -6.03, 9.77], [-2.01, -10.85, 10.87], [2.01, -7.03, 11.53], [2.01, -4.5, 12.62], [-4.02, -9.21, 14.08], [4.02, -5.41, 14.55], [-2.01, -10.3, 15.58], [2.01, -6.78, 16.83], [2.01, -4.35, 17.86], [-4.02, -7.87, 18.33], [4.02, -5.25, 19.79], [-2.01, -10.05, 20.88], [2.01, -6.23, 21.53], [2.01, -3.69, 22.61], [-4.02, -8.4, 24.07], [-2.01, -11.92, 24.54], [-2.01, -9.49, 25.57], [2.01, -5.97, 26.82], [2.01, -3.54, 27.85], [4.02, -7.06, 28.32], [-2.01, -11.77, 29.78], [-2.03, -9.27, 30.91], [1.96, -5.43, 31.5], [2.01, -2.95, 32.61], [-3.93, -7.56, 33.91], [-2.02, -11.23, 34.51], [-2.1, -8.82, 35.45], [2.03, -7.68, 6.96], [0.0, -12.55, 7.81], [0.01, -8.75, 8.4], [-4.03, -6.03, 9.77], [2.01, -10.85, 10.87], [-0.0, -14.36, 11.53], [0.0, -11.83, 12.62], [0.0, -9.21, 14.08], [-4.02, -5.41, 14.55], [2.01, -10.3, 15.58], [0.0, -14.11, 16.83], [0.0, -11.68, 17.86], [0.0, -7.87, 18.33], [-4.02, -5.25, 19.79], [2.01, -10.05, 20.88], [0.0, -13.55, 21.53], [0.0, -11.02, 22.61], [0.0, -8.4, 24.07], [2.01, -11.92, 24.54], [2.01, -9.49, 25.57], [0.0, -13.3, 26.82], [0.0, -10.87, 27.85], [-4.02, -7.06, 28.32], [2.01, -11.77, 29.78], [2.0, -9.27, 30.88], [0.03, -12.76, 31.53], [0.01, -10.32, 32.67], [-0.04, -7.59, 34.21], [2.02, -11.1, 34.57], [2.17, -8.63, 35.35], [1.5, -3.42, 57.09], [2.58, -5.26, 56.27], [-2.51, -10.75, 55.52], [2.6, -5.26, 54.11], [-2.44, -10.75, 53.36], [1.58, -3.43, 52.62], [-2.37, -10.75, 51.15], [1.64, -3.42, 50.41], [2.63, -5.26, 49.66], [1.65, -3.43, 48.19], [2.64, -5.26, 47.45], [-2.4, -10.75, 46.7], [2.65, -5.26, 45.23], [-2.39, -10.75, 44.49], [1.62, -3.42, 43.74], [-2.34, -10.76, 42.28], [1.69, -3.43, 41.54], [2.71, -5.29, 40.76], [1.75, -3.43, 39.42], [2.73, -5.28, 38.61], [-2.26, -10.8, 37.88], [4.52, -8.92, 57.09], [-0.43, -3.43, 56.27], [0.5, -1.59, 55.52], [-0.42, -3.43, 54.11], [0.58, -1.59, 53.36], [4.6, -8.92, 52.62], [0.64, -1.59, 51.15], [4.65, -8.92, 50.41], [-0.39, -3.42, 49.66], [4.67, -8.92, 48.19], [-0.38, -3.42, 47.45], [0.61, -1.59, 46.7], [-0.36, -3.43, 45.23], [0.63, -1.59, 44.49], [4.64, -8.92, 43.74], [0.72, -1.6, 42.27], [4.72, -8.92, 41.51], [-0.36, -3.39, 40.78], [-1.19, -1.56, 39.29], [-0.27, -3.4, 38.59], [0.88, -1.76, 37.74], [-1.51, -8.92, 57.09], [-0.43, -10.76, 56.27], [0.5, -8.92, 55.52], [-0.42, -10.75, 54.11], [0.58, -8.92, 53.36], [-1.44, -8.92, 52.62], [0.64, -8.92, 51.15], [-1.38, -8.92, 50.41], [-0.39, -10.75, 49.66], [-1.37, -8.92, 48.19], [-0.38, -10.75, 47.45], [0.61, -8.92, 46.7], [-0.36, -10.75, 45.23], [0.63, -8.92, 44.49], [-1.4, -8.92, 43.74], [0.72, -8.92, 42.26], [-1.32, -8.91, 41.52], [-0.36, -10.73, 40.79], [-1.23, -8.89, 39.33], [-0.27, -10.72, 38.63], [0.75, -8.99, 37.79], [-4.53, -7.09, 57.09], [-3.45, -8.93, 56.27], [-2.51, -7.09, 55.52], [-3.43, -8.92, 54.11], [-2.44, -7.09, 53.36], [-4.45, -7.09, 52.62], [-2.37, -7.09, 51.15], [-4.4, -7.09, 50.41], [-3.41, -8.92, 49.66], [-4.38, -7.09, 48.19], [-3.39, -8.92, 47.45], [-2.4, -7.09, 46.7], [-3.38, -8.92, 45.23], [-2.39, -7.09, 44.49], [-4.41, -7.09, 43.74], [-2.34, -7.08, 42.29], [-4.33, -7.1, 41.52], [-3.31, -8.92, 40.77], [-4.33, -7.14, 39.34], [-3.32, -8.97, 38.62], [-2.27, -6.98, 37.85], [-1.51, -12.58, 57.09], [5.6, -7.09, 56.27], [0.5, -12.58, 55.52], [5.62, -7.09, 54.11], [0.58, -12.58, 53.36], [-1.44, -12.58, 52.62], [0.64, -12.58, 51.15], [-1.38, -12.58, 50.41], [5.64, -7.09, 49.66], [-1.37, -12.58, 48.19], [5.66, -7.09, 47.45], [0.61, -12.58, 46.7], [5.67, -7.09, 45.23], [0.63, -12.58, 44.49], [-1.4, -12.58, 43.74], [0.71, -12.57, 42.26], [-1.33, -12.58, 41.55], [5.68, -7.09, 40.81], [-1.2, -12.59, 39.38], [5.72, -7.0, 38.64], [0.79, -12.57, 37.81], [-1.51, -5.26, 57.09], [-0.43, -7.09, 56.27], [0.5, -5.26, 55.52], [-0.42, -7.09, 54.11], [0.58, -5.26, 53.36], [-1.44, -5.26, 52.62], [0.64, -5.26, 51.15], [-1.38, -5.26, 50.41], [-0.39, -7.09, 49.66], [-1.37, -5.26, 48.19], [-0.38, -7.09, 47.45], [0.61, -5.26, 46.7], [-0.36, -7.09, 45.23], [0.63, -5.26, 44.49], [-1.4, -5.26, 43.74], [0.7, -5.25, 42.26], [-1.33, -5.25, 41.53], [-0.35, -7.08, 40.8], [-1.19, -5.24, 39.37], [-0.31, -7.03, 38.65], [0.81, -5.28, 37.81], [1.5, -10.75, 57.09], [-3.45, -5.26, 56.27], [-2.51, -3.43, 55.52], [-3.43, -5.26, 54.11], [-2.44, -3.43, 53.36], [1.58, -10.75, 52.62], [-2.37, -3.43, 51.15], [1.64, -10.75, 50.41], [-3.41, -5.26, 49.66], [1.65, -10.75, 48.19], [-3.39, -5.26, 47.45], [-2.4, -3.42, 46.7], [-3.38, -5.26, 45.23], [-2.39, -3.42, 44.49], [1.62, -10.75, 43.74], [-2.34, -3.44, 42.28], [1.69, -10.75, 41.53], [-3.33, -5.29, 40.73], [1.75, -10.73, 39.39], [-3.3, -5.27, 38.59], [-2.27, -3.44, 37.85], [1.5, -7.09, 57.09], [2.58, -8.93, 56.27], [3.52, -7.09, 55.52], [2.6, -8.92, 54.11], [3.6, -7.09, 53.36], [1.58, -7.09, 52.62], [3.66, -7.09, 51.15], [1.64, -7.09, 50.41], [2.63, -8.92, 49.66], [1.65, -7.09, 48.19], [2.64, -8.92, 47.45], [3.63, -7.09, 46.7], [2.65, -8.92, 45.23], [3.65, -7.09, 44.49], [1.62, -7.09, 43.74], [3.7, -7.08, 42.3], [1.71, -7.09, 41.52], [2.74, -8.91, 40.76], [1.72, -7.14, 39.37], [2.72, -8.94, 38.59], [3.75, -7.02, 37.83]], "largest_force_eV_per_A": 0.056}, "run_times": ["structure search with the learned potential PET-MAD and D3 (258 atoms): 650 s on 16 vCPUs (AMD EPYC).", "r²SCAN+rVV10 potentials and edges of a bulk crystal in our DFT code, 2 runs (3 to 10 atoms): 3 to 6 s each on 16 vCPUs (AMD EPYC).", "HSE06 band edges of a bulk crystal in our DFT code, 2 runs (3 to 10 atoms): 7 to 19 s each on 16 vCPUs (AMD EPYC, Intel Xeon).", "r²SCAN+rVV10 relaxation of a slab in our DFT code, 4 runs (90 to 258 atoms): 44 to 3,254 s each on 16 vCPUs (AMD EPYC).", "r²SCAN+rVV10 single point of a slab in our DFT code, 3 runs (90 to 258 atoms): 20 to 364 s each on 16 vCPUs (AMD EPYC)."]}